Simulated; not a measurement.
{"formula": "Fr2AgGaCl6", "space_group": "Fm-3m", "property": "band gap", "method": {"name": "HSE06, without phonons or spin–orbit coupling, but for the values that name the coupling", "program": "dft", "known_error": "In our tests on 80 compounds of Cu or Ag, HSE06 missed the measured gap by 0.35 eV on average, and was usually too narrow."}, "notes": ["The change that spin–orbit coupling makes to the gap is from HSE06 made self-consistent with it.", "The remaining notes are on the crystal's structure and ground state.", "Nearly all the compounds of Fr from which the hull is built are copies of like elements' compounds, so a missing competing phase is likelier than usual."], "structure": {"cell": {"a": 10.258}, "sites": [["Fr", "8c", 0.25, 0.25, 0.25], ["Ag", "4a", 0, 0, 0], ["Ga", "4b", 0.5, 0.5, 0.5], ["Cl", "24e", 0.2665, 0, 0]], "relaxed_in": "r²SCAN+rVV10", "starting_structure": "a guess, made by putting other elements into another crystal's structure, with its cell estimated from like compounds, by learned potentials and a fit to DFT's volumes"}, "values": {"band_gap_eV": 2.34, "gap_type": "direct", "valence_top_at": "Γ", "conduction_bottom_at": "Γ", "least_direct_gap_eV": 2.34, "band_gap_with_spin_orbit_eV": 2.33, "least_direct_gap_with_spin_orbit_eV": 2.33}, "ground_state": {"method": "r²SCAN+rVV10", "program": "dft", "energy_above_hull_meV_per_atom": 18, "band_gap_eV": 1.47, "band_gap_with_spin_orbit_eV": 1.45, "magnetic_order": "none"}, "run_times": {"this_property": ["HSE06 single point, 2 runs (10 atoms): 8 s (16 k-points) and 27 s (4×4×4 k-mesh) on 16 vCPUs (Intel Xeon).", "HSE06+SOC single point (10 atoms, 16 k-points): 68 s on 32 vCPUs (Intel Xeon).", "Together these used 46 vCPU-minutes."]}}